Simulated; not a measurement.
{"formula": "GdBiO4", "space_group": "P2_1/c", "property": "effective masses", "method": {"name": "r²SCAN without spin–orbit coupling or phonons, as the bare bands' conductivity masses, averaged over each edge's carriers at 300 K", "program": "The DFT code and BoltzTraP2 26.3.1", "known_error": "We have no test on magnets or on bands as narrow as its holes', whose masses depend strongly on the functional, and whose real carriers often hop as small polarons."}, "notes": ["A carrier's mass is the harmonic mean over directions.", "The distance to the next band is the least at one k-point, among the states within 0.1 eV of the edge.", "The moments are held in their order, which a real crystal may have lost at 300 K. Another order, even of nearly the same energy, can halve or double a heavy mass.", "Coordinates of k are in the reciprocal axes of the conventional cell.", "The remaining notes are on the crystal's structure and ground state.", "The gap in r²SCAN is typically 20 to 30% too narrow, by our tests.", "r²SCAN can choose the wrong magnetic order, or give one to a crystal that really has none."], "caution": "Some of these results are doubtful; see the notes after them.", "values": {"electron_mass_mₑ": 0.47, "electron_masses_by_direction_mₑ": {"at 8° from [101]": 0.43, "along b": 0.45, "at 8° from [10−1]": 0.53}, "electron_density_of_states_mass_mₑ": 0.44, "effective_density_of_conduction_states_at_300_K_per_cm3": 7.4e+18, "conduction_bottom_at": "Γ", "distance_to_the_next_conduction_band_of_its_spin_eV": 1.26, "hole_mass_mₑ": 5.4, "hole_masses_by_direction_mₑ": {"along b": 2.7, "at 17° from [101]": 6.7, "at 17° from [10−1]": 30}, "hole_density_of_states_mass_mₑ": 7.9, "effective_density_of_valence_states_at_300_K_per_cm3": 5.5e+20, "valence_top_at": "zone-boundary point k = (0, 0, 0.5)", "distance_to_the_next_valence_band_of_its_spin_eV": 0.0}, "structure": {"cell": {"a": 7.776, "b": 5.505, "c": 7.778, "beta": 96.8}, "sites": [["Gd", "4e", 0.1356, 0.2311, 0.3881], ["Bi", "4e", 0.3392, 0.7276, 0.182], ["O", "4e", 0.1109, 0.5083, 0.1664], ["O", "4e", 0.1625, 0.0006, 0.115], ["O", "4e", 0.3301, 0.6007, 0.9272], ["O", "4e", 0.4214, 0.0987, 0.8188]], "relaxed_in": "r²SCAN", "starting_structure": "a guess, made by putting other elements into another crystal's structure, and relaxing or resizing it with learned potentials"}, "ground_state": {"method": "r²SCAN", "program": "dft", "energy_above_hull_meV_per_atom": 0, "magnetic_order": "antiferromagnetic", "kind_of_order_is_decided_in_this_method": false}, "notes_on_the_results": {"notes": ["The gap of these bands, 1.29 eV, is well under HSE06's, 2.20, so their edges may be other states than the real ones, or have other shapes.", "The remaining notes are on the crystal's structure and ground state.", "An estimate puts this formula's other structure higher. It rests on a stored DFT result in the DFT code's r²SCAN+rVV10, shifted by a fit to the scale of the DFT code's r²SCAN. Only the shift depends on a structure that a learned potential relaxed.", "The magnetic order is undecided, since the lowest states are too close to rank with confidence."]}, "run_times": {"this_property": ["r²SCAN single point with band energies, 6 runs (24 atoms, 120 k-points, spin-polarised): from 40 s (bands at 1 k-point) to 2.5 min (bands at 320 k-points) on 16 vCPUs (AMD EPYC), summing to 10 min.", "BoltzTraP2, band interpolation and Boltzmann transport (24 atoms, 22 bands, 461 irreducible k-points): 9 s on 4 vCPUs (AMD EPYC).", "Together these used 2.8 vCPU-hours."]}}